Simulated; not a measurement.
{"series": "The Σ9 (221)[1-10] symmetric tilt boundary in CsCl type crystals", "what_changes": "the crystal", "about": "These values are gathered from the members' own records, and the series may have further members that aren't given here. A pair of members is compared in the methods that have both. The methods disagree on it if two put it in opposite orders, each by more than any stated margin, and it's otherwise too close to tell if one is within that margin. Signs are counted likewise. A percentage is null where the mean size is within the margin. Agreement between methods doesn't show that they're right.", "quantities": [{"quantity": "the boundary's energy, in J/m²"}, {"quantity": "the work of separation, in J/m²"}, {"quantity": "the excess volume, in Å³/Å²", "methods_and_checks": [{"for": ["CoAl"], "about": "DFT at 0 K in the DFT code, on the lowest form that a search with potentials found, but for any that was set aside. The boundary has the crystal's own composition. The parted faces keep the boundary's repeat, with no larger reconstruction, and may keep part of the boundary. A larger repeat or a further search may find a weaker cut. Our energies of conducting compounds' boundaries have no lab check, as we found no usable measurement."}, {"for": ["IrAl", "NiAl", "RhAl", "RuAl"], "about": "DFT at 0 K in the DFT code, on the lowest form that a search with potentials found, but for any that was set aside. r²SCAN relaxed it, and PBEsol and RPBE are single points, scaled to their own bulk volumes. The boundary has the crystal's own composition. The parted faces keep the boundary's repeat, with no larger reconstruction, and may keep part of the boundary. A larger repeat or a further search may find a weaker cut. Our energies of conducting compounds' boundaries have no lab check, as we found no usable measurement."}], "members": [{"member": "CoAl"}, {"member": "IrAl", "r²SCAN": 0.48}, {"member": "NiAl", "note": "Few or none of the search's random starts led straight to this form, so a lower one may well exist. On average its cut runs about 3 Å to one side of the boundary's plane, so one face may keep most or all of the boundary. ", "r²SCAN": 0.5}, {"member": "RhAl", "r²SCAN": 0.45}, {"member": "RuAl", "r²SCAN": 0.28}]}]}